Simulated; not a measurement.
{"film": "amorphous In–Y oxide (In:Y = 5:1)", "defect": "an oxygen vacancy", "series": "Oxygen vacancies in amorphous In–Y oxide (In:Y = 5:1), from site to site", "method": "Plane-wave PAW DFT in our DFT code, at the one k-point (¼, ¼, ¼) and at the film's own fixed lattice. r²SCAN found the structures, with the middle of a smooth cutoff at 330 eV in the searches and then at 540 eV. HSE06, DD-PBE0 and HISS are single points at those structures, at 510 eV. DD-PBE0 has 1/ε∞ = 0.248 of exact exchange, by the film's calculated ε∞, and HISS is a double range-separated hybrid. An even number of electrons was relaxed without spin, and then tested for a lower magnetic state in r²SCAN, but in the hybrids only at saddles with a narrow gap. \"HSE06, relaxed\" is no single point, but has each structure converged again in HSE06. At each charge DFT relaxed starting structures about the site, and for a full shell that stayed there a learned potential proposed more. The lowest form at the site was taken, which needn't be the lowest in the cell. Where hops were searched, it then settled, step by step, into any lower minimum that it reaches with its electrons kept, either over less than 0.2 eV or, if that minimum is no hop away, by a way no higher than its lowest hop. Values are for the settled form unless they say otherwise. A vacancy lies at that O site of the perfect film which is left over when all O are matched to those by the least movement, so it can move while trapped electrons stay on some of the same metals. An ionised one often settles at another site, and its main level then includes that move. Annealing, which wasn't done, would let an ionised one find lower sites and the glass close up further about it, and so raise its levels. Where no other start held two electrons, some moved metals or an O by 1 to 3 Å to make room for them, and how fast such a form arises is unknown. A hop moves an O or H by over 1.5 Å to another site, or changes what an H is bonded to. It keeps any trapped electrons at every minimum and saddle on its way, and in r²SCAN has a barrier back of at least 0.15 eV. Its barrier is r²SCAN's highest saddle over the start, with no zero-point energy or correction for images. Where it has several, those within 0.1 eV of that one were tested too, and some lower ones, as where its prefactor is large. Its rate adds the waiting time over any of them that lengthens the wait by a quarter or more in some method. An untested one may still be the slowest. A rate is along that one way, and counts no time in any minimum but the start. A hop's end may fall further. A single hop may be undone, so these aren't the activation energies of diffusion. Climbing-image nudged elastic bands (NEBs) ran towards the likeliest neighbouring minima. A saddle was sought at each hump, and any that converged was relaxed down both sides, until saddles, or NEBs with no hump, joined the two ends, or a few rounds had run. The lowest hops found are given, with each sort of end in turn. Rates are from harmonic transition-state theory with quantum modes and no thermal expansion, times Skodje and Truhlar's tunnelling factor for a parabolic barrier. A prefactor is one saddle's rate divided by exp(−barrier/kT), so it includes the zero-point energy, which the barrier leaves out. Every method's rate has r²SCAN's prefactor, in which any other mode within 15 cm⁻¹ of zero counts as 15. The modes are the whole cell's, at the lower cutoff. Structures and charges are r²SCAN's. A metal counts as bonded to O and to H within 2.65 and 2.45 Å for In and 2.95 and 2.7 Å for Y. A bond to O is broken or made if it passes that by 0.15 Å on both sides. Coordinates are in Å from the O, the vacant site, the H or the middle of two H.", "film's_making": "The film is modelled by 6 cubic and periodic cells of 150 atoms, with no surface and no hydrogen of their own. They're fully oxidised (In at +3, Y at +3), so no cation dopes them, and they have no carriers. A learned potential cooled each from a melt, at 30 K/ps from 1,900 to 700 K, at no pressure. Its cations began mixed at random, and cells so small can't show whether they would separate. 2 more of this film's cells were dropped for beginning to crystallise. r²SCAN relaxed the cells to zero pressure, though a cube keeps a shear stress, mostly of 1 to 2 GPa, and aged them: it put a vacancy (neutral, and +2) or a proton at each O, or a hydride beside each metal atom, relaxed, undid that and relaxed again, and kept forms that were over 0.04 eV lower with no O–O or metal–metal bond. A wider search can still find lower ones. A sputtered or ALD film isn't made so, and its structure may differ.", "known_errors": "A random sample of defects was repeated, across some tens of amorphous oxides of In or Sn with various other cations. At the same structures, 55 r²SCAN barriers differed in VASP by 0.04 eV (root mean square; 5% of their mean). Against the RPA at the same structures, 227 barriers differed by 14% of their mean in r²SCAN, 8% in HSE06, 7% in DD-PBE0 and 18% in HISS (root mean squares). On average r²SCAN's were 7% lower, and HISS's 7% higher. The following tests are of the same methods in amorphous In–Ga–Zn oxides, and not in this film. At 34 sites r²SCAN's search was repeated with twice the effort and another seed. Of their 50 lowest barriers, 37 stayed within 0.05 eV. The rest moved by a median of 24%, and three several-fold, mostly as the defect began in another form. At the full cutoff and with opposite finite differences, 12 hops' r²SCAN prefactors moved by 0.08 of a decade (root mean square; 20%), but the harmonic approximation itself wasn't tested. Converged again in cells eight times as large, in r²SCAN at the lower cutoff, 61 barriers moved by 0.10 eV (root mean square; 12% of their mean), and most where the defect rearranges the film widely. Nine more had saddles whose filled level lay over r²SCAN's conduction edge or within 0.3 eV of it, and at least four of those ionised. Even with their electrons kept at the defect, the nine fell by 25% on average (17% in HSE06 at those structures), and two by over 75%. ", "lab_check": "Nothing that this method gives for defects in this film has been checked against measurements. Against six measured amorphous oxides with Sn or Mg, HSE06's gaps were on average 31% too narrow, and HISS's and DD-PBE0's 12 and 15% off (root mean squares). What follows is of the same method in oxides of In, Ga and Zn alone. We found no measured barrier or rate that is known to be this defect's, so these values are unchecked. Models of films' anneals and transistors' drift that were built on like calculations have missed their tests against measurements.", "cell": {"atoms": "In50 Y10 O90", "side_Å": 12.67, "film's_density_g/cm³": 6.63}, "site": "cell 3, site 71 (In3Y), an O that was chosen at random, apart from its cell's others", "charges": [{"charge": "+2", "start": {"vacant_O_site_in_the_perfect_film,_which_isn't_the_chosen_one": {"its_metals_(and_how_many_O_each_has)": "In at 2.12 Å (6 O), In at 2.25 Å (6 O), In at 2.30 Å (6 O), Y at 2.48 Å (7 O)", "Bader_charge_e": -1.33, "electron's_potential_energy_over_the_mean_at_O_eV": 0.69}}, "search": "20 relaxations at neighbouring places, 37 NEBs and 37 saddles", "hops": [{"hop": "the vacancy moves", "saddles_on_the_way": 2, "film's_change": {"furthest_move": "O by 2.92 Å", "move_over_0.5_Å": "10 O and 3 In", "bonds_broken": "10 In–O and 2 Y–O", "bonds_made": "9 In–O and 4 Y–O"}, "saddle": {"its_unstable_mode_moves_most": "O", "moving_O's_metals": "In at 2.04 Å (6 O), Y at 2.12 Å (6 O), In at 2.27 Å (6 O)", "atoms_within_3.5_Å_of_the_moving_O_xyz": "O 0.00 0.00 0.00; In 0.70 0.84 1.72; Y -0.57 -1.89 -0.76; In -0.02 1.20 -1.92; O 2.02 0.79 -1.57; O -1.57 0.68 2.29; O -0.35 2.75 0.79; In -2.25 1.77 0.59; O -2.34 1.03 -1.48; O -0.67 -0.67 -2.83; O -2.49 -2.06 0.56; Y 2.97 -1.11 -1.02; O 1.33 -2.46 -1.85; O 2.61 1.80 1.25; O 1.83 -0.74 2.86", "imaginary_wavenumber_cm⁻¹": 65}, "end": {"metals_about_the_emptied_site": "In3"}, "end_over_the_start_eV": {"r²SCAN": 0.12, "HSE06": 0.05, "DD-PBE0": 0.04, "HISS": -0.12, "HSE06, relaxed": 0.04}, "barrier_eV": {"r²SCAN": 1.18, "HSE06": 1.28, "DD-PBE0": 1.28, "HISS": 1.38, "HSE06, relaxed": 1.26}, "barrier's_range_across_methods": {"eV": 0.2, "percent_of_their_mean": 16}, "zero-point_change_eV": -0.06, "rates": {"100 °C": {"prefactor_THz": 330.0, "log10_of_the_rate_per_second": {"r²SCAN": -1.4, "HSE06": -2.7, "DD-PBE0": -2.7, "HISS": -4.1, "HSE06, relaxed": -2.5}, "range_in_decades": 2.7}, "250 °C": {"prefactor_THz": 280.0, "log10_of_the_rate_per_second": {"r²SCAN": 3.1, "HSE06": 2.2, "DD-PBE0": 2.2, "HISS": 1.2, "HSE06, relaxed": 2.3}, "range_in_decades": 2.0}, "400 °C": {"prefactor_THz": 270.0, "log10_of_the_rate_per_second": {"r²SCAN": 5.6, "HSE06": 4.9, "DD-PBE0": 4.9, "HISS": 4.1, "HSE06, relaxed": 5.0}, "range_in_decades": 1.5}}}, {"hop": "the vacancy moves", "saddles_on_the_way": 2, "film's_change": {"furthest_move": "O by 1.89 Å", "move_over_0.5_Å": "12 O and 6 In", "bonds_broken": "6 In–O and 4 Y–O", "bonds_made": "13 In–O"}, "saddle": {"its_unstable_mode_moves_most": "O", "moving_O's_metals": "In at 2.15 Å (6 O), In at 2.21 Å (6 O), In at 2.42 Å (6 O), In at 2.57 Å (5 O)", "atoms_within_3.5_Å_of_the_moving_O_xyz": "O 0.00 0.00 0.00; In 0.46 -1.78 1.11; In 0.29 2.15 -0.45; In -1.85 0.50 1.48; In -0.59 -1.63 -1.90; O -1.87 1.90 -0.14; O -1.89 -1.66 0.97; O 2.53 -1.57 0.40; O 2.15 1.60 -1.48; In 1.60 1.18 2.44; O 0.33 -3.07 -0.63; O -0.47 1.54 2.80; O 1.29 -0.85 2.94; O -1.07 -0.09 -3.17; O 1.42 -1.68 -2.72", "imaginary_wavenumber_cm⁻¹": 103}, "end": {"metals_about_the_emptied_site": "In3Y"}, "end_over_the_start_eV": {"r²SCAN": 0.29, "HSE06": 0.46, "DD-PBE0": 0.46, "HISS": 0.66}, "barrier_eV": {"r²SCAN": 1.18, "HSE06": 1.31, "DD-PBE0": 1.31, "HISS": 1.5}, "barrier's_range_across_methods": {"eV": 0.32, "percent_of_their_mean": 24}, "zero-point_change_eV": -0.06, "rates": {"100 °C": {"prefactor_THz": 430.0, "log10_of_the_rate_per_second": {"r²SCAN": -1.3, "HSE06": -3.1, "DD-PBE0": -3.1, "HISS": -5.6}, "range_in_decades": 4.3}, "250 °C": {"prefactor_THz": 370.0, "log10_of_the_rate_per_second": {"r²SCAN": 3.2, "HSE06": 1.9, "DD-PBE0": 1.9, "HISS": 0.1}, "range_in_decades": 3.0}, "400 °C": {"prefactor_THz": 340.0, "log10_of_the_rate_per_second": {"r²SCAN": 5.7, "HSE06": 4.7, "DD-PBE0": 4.7, "HISS": 3.3}, "range_in_decades": 2.4}}, "notes": ["At the saddle, relaxing in HSE06 led to another structure, with a move of 0.5 Å, so that has no value.", "At the end, relaxing in HSE06 led to another structure, with a move of 0.6 Å, so that has no value."]}, {"hop": "the vacancy moves", "saddles_on_the_way": 3, "film's_change": {"furthest_move": "O by 2.75 Å", "move_over_0.5_Å": "7 O and 2 In", "bonds_broken": "9 In–O and 3 Y–O", "bonds_made": "9 In–O and 2 Y–O"}, "saddle": {"its_unstable_mode_moves_most": "O", "moving_O's_metals": "In at 2.08 Å (5 O), Y at 2.19 Å (6 O), Y at 2.43 Å (6 O)", "atoms_within_3.5_Å_of_the_moving_O_xyz": "O 0.00 0.00 0.00; In 1.03 -0.21 1.80; Y -1.49 0.73 -1.43; Y 1.87 1.03 -1.16; O 0.33 0.02 -2.62; In -0.04 -2.81 0.15; O 2.77 -0.43 0.66; O 1.00 1.89 2.27; O -1.97 -2.18 1.22; O 1.09 -2.38 1.83; O -1.45 2.85 -0.74; O -2.25 -1.17 -2.32; O -3.45 0.47 -0.19; In -0.31 3.31 1.04", "imaginary_wavenumber_cm⁻¹": 73}, "end": {"metals_about_the_emptied_site": "In2Y2"}, "end_over_the_start_eV": {"r²SCAN": 0.94, "HSE06": 0.97, "DD-PBE0": 0.97, "HISS": 1.03, "HSE06, relaxed": 0.98}, "barrier_eV": {"r²SCAN": 1.26, "HSE06": 1.29, "DD-PBE0": 1.29, "HISS": 1.37, "HSE06, relaxed": 1.3}, "barrier's_range_across_methods": {"eV": 0.1, "percent_of_their_mean": 8}, "zero-point_change_eV": -0.02, "rates": {"100 °C": {"prefactor_THz": 6.8, "log10_of_the_rate_per_second": {"r²SCAN": -4.2, "HSE06": -4.6, "DD-PBE0": -4.6, "HISS": -5.7, "HSE06, relaxed": -4.8}, "range_in_decades": 1.4}, "250 °C": {"prefactor_THz": 6.9, "log10_of_the_rate_per_second": {"r²SCAN": 0.7, "HSE06": 0.4, "DD-PBE0": 0.4, "HISS": -0.3, "HSE06, relaxed": 0.3}, "range_in_decades": 1.0}, "400 °C": {"prefactor_THz": 7.0, "log10_of_the_rate_per_second": {"r²SCAN": 3.4, "HSE06": 3.2, "DD-PBE0": 3.2, "HISS": 2.6, "HSE06, relaxed": 3.1}, "range_in_decades": 0.8}}}]}, {"charge": "0", "start": {"vacant_O_site_in_the_perfect_film": {"its_metals_(and_how_many_O_each_has)": "In at 2.05 Å (5 O), In at 2.15 Å (6 O), Y at 2.20 Å (7 O), In at 2.37 Å (6 O)", "Bader_charge_e": -1.33, "electron's_potential_energy_over_the_mean_at_O_eV": -0.24}, "trapped_electrons": {"of_the_highest_filled_level": "In with 3 O has 27% (and gains 0.88 e), In with 5 O has 5% (and gains 0.20 e)", "closest_of_those_metals": "In–In at 3.04 Å, against 3.43 in the perfect film"}}, "search": "13 relaxations at neighbouring places, 22 NEBs and 21 saddles", "ionising": "It can give electrons to the conduction band. In r²SCAN the lowest such way found has its top 0.39 eV over the start. That is only an upper bound, and has no rate, since the band lies well over its true edge at this k-point. That way is lower than any hop that was found at this charge, so in r²SCAN it would probably ionise first.", "hops": [{"hop": "the vacancy moves", "saddles_on_the_way": 2, "film's_change": {"furthest_move": "O by 3.69 Å", "move_over_0.5_Å": "5 O, 1 In and 1 Y", "bonds_broken": "9 In–O", "bonds_made": "7 In–O and 1 Y–O"}, "saddle": {"its_unstable_mode_moves_most": "O", "moving_O's_metals": "In at 2.17 Å (6 O), In at 2.22 Å (5 O), In at 2.32 Å (4 O), Y at 2.32 Å (6 O)", "atoms_within_3.5_Å_of_the_moving_O_xyz": "O 0.00 0.00 0.00; In 1.13 0.90 -1.62; In -2.16 -0.07 -0.50; In -0.33 2.10 0.92; Y -0.03 -1.05 2.07; O -2.06 -1.40 1.14; O -1.34 1.24 -2.07; O 1.52 2.32 -0.06; In 1.45 -2.32 -1.14; O 1.80 0.48 2.34; O 0.86 -2.92 1.33; O -2.36 -1.49 -2.05", "imaginary_wavenumber_cm⁻¹": 248}, "end": {"trapped_electrons": {"of_the_highest_filled_level": "In with 3 O has 23% (and gains 0.68 e), In with 5 O has 14% (and gains 0.44 e)", "closest_of_those_metals": "In–In at 2.92 Å, against 3.42 in the perfect film"}, "metals_about_the_emptied_site": "In3Y"}, "end_over_the_start_eV": {"r²SCAN": -0.17, "HSE06": -0.2, "DD-PBE0": -0.21, "HISS": -0.34, "HSE06, relaxed": -0.2}, "barrier_eV": {"r²SCAN": 1.63, "HSE06": 1.79, "DD-PBE0": 1.83, "HISS": 2.04, "HSE06, relaxed": 1.77}, "barrier's_range_across_methods": {"eV": 0.41, "percent_of_their_mean": 23}, "zero-point_change_eV": -0.03, "rates": {"100 °C": {"prefactor_THz": 84.0, "log10_of_the_rate_per_second": {"HSE06": -10.3, "DD-PBE0": -10.8, "HISS": -13.6, "HSE06, relaxed": -10.0}, "range_in_decades": 3.6}, "250 °C": {"prefactor_THz": 79.0, "log10_of_the_rate_per_second": {"HSE06": -3.4, "DD-PBE0": -3.7, "HISS": -5.8, "HSE06, relaxed": -3.2}, "range_in_decades": 2.6}, "400 °C": {"prefactor_THz": 77.0, "log10_of_the_rate_per_second": {"HSE06": 0.5, "DD-PBE0": 0.2, "HISS": -1.4, "HSE06, relaxed": 0.6}, "range_in_decades": 2.0}}, "notes": ["At the saddle, in r²SCAN, the highest filled level lies over the conduction edge or within 0.3 eV of it, so in a larger cell the band may take its electrons.", "At the saddle, in HSE06, DD-PBE0 and HISS, two electrons are unpaired, though the structure was found without spin."]}], "notes": ["The search went on past any minimum in which its electrons stayed on the same two metals, or in the same lone pair of a Sn, Sb or Ge, and counted that as its own site."]}], "note_on_the_runs": "A run of rough relaxations has up to four, with the time of all and the steps of the longest.", "run_times": ["rough r²SCAN relaxations of a search, in our DFT code, 10 runs (149 atoms): 163 to 966 s each on 4 vCPUs (AMD EPYC, Intel Xeon).", "rough r²SCAN bands, with their saddles and descents, in our DFT code, 59 runs (149 atoms): 165 to 4,543 s each on 4 vCPUs (AMD EPYC, Intel Xeon).", "r²SCAN saddle search and single point, in our DFT code, 5 runs (149 atoms): 382 to 604 s each on 8 vCPUs (Intel Xeon).", "single points in HSE06, DD-PBE0, HISS, with the search for lower states, in our DFT code, 8 runs (149 atoms): 39 to 354 s each on one H100.", "HSE06 saddle search and single point, in our DFT code, 4 runs (149 atoms): 31 to 50 s each on one H100.", "r²SCAN relaxation and single point, in our DFT code, 4 runs (149 atoms): 413 to 755 s each on 8 vCPUs (Intel Xeon).", "HSE06 relaxation and single point, in our DFT code, 4 runs (149 atoms): 21 to 29 s each on one H100.", "the whole cell's rough r²SCAN force constants, by finite differences, in our DFT code, 6 runs (149 atoms): 128 to 183 s each on one H100.", "single points in r²SCAN, HSE06, DD-PBE0, HISS, with the search for lower states, in our DFT code, 2 runs (149 atoms): 43 to 60 s each on one H100."]}